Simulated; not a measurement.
{"reaction": "ZrH2Cl2 + BH3 → ZrH3Cl + BH2Cl", "what": "Exchange of ligands in the gas: Cl on Zr changes places with H on the B of BH3.", "about": "One reaction of two uncharged molecules in the gas. The first is a precursor for atomic layer or chemical vapour deposition, a fragment of one or the product of its earlier exchanges, and the other a co-reactant, etchant, by-product or radical that it may meet. Such reactions run where doses overlap, and are only analogues of those on a surface. The reaction was listed by rule, so the same pair may react faster in another way, and its molecules may never have been made. Each is taken as a monomer, though some, such as BH3 and many of Al's, dimerise. Formulas show which atoms are joined, and no multiple bonds.", "method": {"program": "PySCF 2.15.1, in Gaussian basis sets with density fitting. Elements beyond Kr have scalar-relativistic core potentials, and lighter ones no relativity.", "search": "The learned potential OrbMol-v2 searched each molecule's shapes, conformers and spins. It sought the path from random guesses with the bonds half made, and by drawing the free molecules together, and followed each saddle down on both sides. Isomers of one complex are taken to interconvert freely.", "structures": "The lowest few forms of each molecule and the lowest path's saddles were relaxed in ωB97X-D3(BJ), in def2-TZVP with def2-SVP on C and H. So were that path's intermediates, and the reactants' complex and the deepest one where the potential binds them by over 34 kJ/mol, in one whole spin. That functional also gave the harmonic vibrations (by finite differences), the dipoles, the Mayer bond orders and the Hirshfeld charges, whose free atoms are spherical, spin-restricted Hartree–Fock ones.", "energies": "Single points on those structures in def2-TZVPD, with no counterpoise correction. ωB97M-V is the main method, and each molecule has the spin that is lowest in it. Open shells are unrestricted, and so is a singlet saddle, pair's complex or molecule with a partly filled d shell, where ωB97X-D3(BJ) finds that lower. Those states were tested for stability only in that functional, from which the others start. The d⁰ molecules of Cr, Ru and Os were tested too, unless a doubt says otherwise, but are taken as open shells only where all four functionals prefer that by 8 kJ/mol or more, since exact exchange favours it. Other singlet molecules are restricted and untested. r²SCAN has no exact exchange, and usually puts barriers too low. Spin–orbit coupling is left out, but for the levels of free O, OH and halogen atoms, which are from separate first-order PBE0 runs in our DFT code.", "CCSD(T)": "On restricted Hartree–Fock orbitals with a frozen core, in def2-TZVPP, plus MP2's change on going to def2-QZVPP. It isn't extrapolated to a complete basis. Transition metals' outer s and p shells, and the d shells of Ga to Br and In to I, are correlated in these valence bases with no counterpoise correction, which overbinds their saddles and complexes (by up to 26 kJ/mol, or 39%, in a few tests in MP2).", "thermal_terms": "Ideal gases at 1 bar, of rigid rotors with unscaled harmonic vibrations, each in one conformer. The entropy of modes under about 100 cm⁻¹ is damped by Grimme's formula. All the methods share these terms.", "rates": "Transition-state theory from the free reactants over each saddle, with Eckart's tunnelling. That is in series with their meeting, as hard spheres 5 Å across, and with the products' parting, by detailed balance with such a meeting (or for a single product, with its falling apart at kT/h). They're forward rates, in the limit of high pressure, with any complex in a steady state. An error of 10 kJ/mol changes one eightfold at 300 °C. The shared entropies' error can be tenfold too, and isn't in the spread."}, "known_errors": ["Against measurements on small molecules, ωB97M-V missed three of our five marks. Its reaction enthalpies are off by 7 kJ/mol on average (8%) in 27 cases with no transition metal, which passed, and by 20 (24%) in 14 with one, which missed. Its 16 rates of abstraction are off threefold on average, which passed. Its 12 other rates are off twentyfold, and their changes between like cases by 106%, which missed. The worst are its only two of transition metals: Ti(NMe2)4 with NH3 is ten million times too slow, for no known reason, and Fe(CO)4 with H2, which changes spin, 20,000 times too fast. Its 20 activation energies are off by 7 kJ/mol (42%), which missed. In that order CCSD(T), which lacks that Ti case, is off by 6%, 16%, elevenfold, eightfold and 21%. Four more cases have no calculated rate. Nearly all the rates are of silanes and germanes, and none is of Mo, W, Ru, Rh or Ir, nor of an exchange between centres, a silylation, an addition to an oxo or a transfer of O.", "In 47 random cases with a rate, most of them small, a separate search from other random starts gave one over ten times higher in 1 (2%), by 300,000 times, and over ten times lower in 2.", "DFT refines only the potential's lowest saddle for a stage, unless that fails. "], "molecules": {"ZrH2Cl2": {"spin": "singlet", "reacting_bonds": ["Zr–Cl 2.32 Å, order 1.11"], "charges_e": ["Zr +0.67"], "dipole_D": 0.38, "symmetry_number": 2}, "BH3": {"spin": "singlet", "reacting_bonds": ["B–H 1.20 Å, order 0.98"], "charges_e": ["B +0.18"], "dipole_D": 0.0, "symmetry_number": 6}, "ZrH3Cl": {"spin": "singlet", "reacting_bonds": ["Zr–H 1.84 Å, order 0.96"], "charges_e": ["Zr +0.70"], "dipole_D": 0.73, "symmetry_number": 3}, "BH2Cl": {"spin": "singlet", "reacting_bonds": ["B–Cl 1.74 Å, order 1.32"], "charges_e": ["B +0.17"], "dipole_D": 0.64, "symmetry_number": 2}}, "reaction_enthalpy_at_298_K_kJ_mol": {"ωB97M-V": 117.3, "PW6B95-D3(BJ)": 118.8, "PBE0-D3(BJ)": 117.1, "r²SCAN-D4": 122.3, "CCSD(T)": 126.1, "range": "9.0 kJ/mol, 7% of their mean size", "signs": "agree"}, "of_which_zero_point_kJ_mol": -2.5, "reaction_entropy_at_298_K_J_mol_K": 8.9, "ωB97M-V_reaction_free_energy_at_1_bar_kJ_mol": {"100 °C": 113.8, "200 °C": 112.7, "300 °C": 111.6, "400 °C": 110.5}, "paths": [{"whole_spin": "singlet", "tries": 64, "path": "The lowest found. A lower one may exist.", "stages": [{"no_barrier": "On the potential the free reactants can fall together into the products' complex with no barrier. ωB97X-D3(BJ) single points at 26 places on that approach, from +1 to -105 kJ/mol over those molecules in their lowest spins, show none over 4 kJ/mol, though one between two of them wouldn't show, and that functional and basis tend to bind more than ωB97M-V does."}], "lowest_complexes_found": [{"what": "the reactants' complex", "enthalpy_over_the_free_reactants_at_298_K_kJ_mol": {"ωB97M-V": -226.3, "PW6B95-D3(BJ)": -242.6, "PBE0-D3(BJ)": -249.6, "r²SCAN-D4": -246.5, "range": "23.3 kJ/mol, 10% of their mean size", "signs": "agree"}, "entropy_at_298_K_J_mol_K": -145.9, "parting": ["Zr–Cl 2.33 Å, order 1.12", "B–H 1.25 Å, order 0.71"], "forming": ["Zr–H 2.10 Å, order 0.26", "B–Cl 3.91 Å, order 0.00"], "other_bonds_between_the_two": ["Zr–B 2.28 Å, order 0.57", "Zr–H 2.10 Å, order 0.26", "H–B 1.26 Å, order 0.69"], "charge_on_the_first_reactants_atoms_e": 0.13}]}], "rates": {"no_saddle": "The methods enter only by the reaction's free energy, so their agreement says nothing of the rate's error.", "°C": [100, 200, 300, 400], "log10_rate_constant_cm3_per_molecule_and_s": {"ωB97M-V": [-25.4, -21.8, -19.5, -17.9], "PW6B95-D3(BJ)": [-25.6, -22.0, -19.6, -18.0], "PBE0-D3(BJ)": [-25.3, -21.8, -19.5, -17.9], "r²SCAN-D4": [-26.1, -22.4, -20.0, -18.3], "CCSD(T)": [-26.6, -22.8, -20.3, -18.6], "range": [1.3, 1.0, 0.8, 0.7]}, "ωB97M-V_log10_chance_per_collision": [-16.2, -12.7, -10.4, -8.8], "ωB97M-V_limited_at_300_°C_by": "the products' parting, so this is only a ceiling, and the need to line up can make the real rate far lower"}, "doubts": ["Some of these results are doubtful; see the notes after them."], "notes_on_the_results": {"doubts": ["At 100 °C and 1 bar a complex's free energy in ωB97M-V is 172 kJ/mol under both the free reactants' and the products'. So once collisions have cooled it the pair can be held there, and the products may come far more slowly than this rate, which counts only free reactants."]}, "run_times": ["search over shapes, conformers and spins, with the learned potential OrbMol-v2, 4 runs (4 to 5 atoms): 10 to 18 s each on 4 vCPUs (AMD EPYC, Intel Xeon).", "ωB97X-D3(BJ) relaxations and vibrations, and single points in four functionals, in PySCF, 4 runs (4 to 5 atoms): 14 to 141 s each on 4 vCPUs (AMD EPYC, Intel Xeon).", "search for a reaction's path, with the learned potential OrbMol-v2 (9 atoms): 181 s on 16 vCPUs (AMD EPYC).", "ωB97X-D3(BJ) single points along a path, in PySCF (9 atoms): 117 s on 8 vCPUs (AMD EPYC).", "ωB97X-D3(BJ) relaxation of a complex, its vibrations, and single points in four functionals, in PySCF (9 atoms): 211 s on 8 vCPUs (AMD EPYC).", "CCSD(T) in a triple-zeta basis, and MP2 in that and a quadruple-zeta one, in PySCF, 4 runs (4 to 5 atoms): 5 to 176 s each on 4 vCPUs (AMD EPYC, Intel Xeon)."]}